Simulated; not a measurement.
{"formula": "MgPdIn2", "space_group": "Cmcm", "property": "plasma frequency and Fermi velocity", "method": {"name": "r²SCAN", "program": "The DFT code and BoltzTraP2 26.3.1", "known_error": "In our tests on 28 metals, its plasma frequencies missed the measured ones by 13% in the median and were mostly too high, most of all in the magnets Fe and FeSn, at 1.7 and 2.6 times the measured."}, "notes": ["BoltzTraP2 interpolated the bands from 1540 irreducible k-points. The sums over the Fermi surface are at 300 K, without spin–orbit coupling. The plasma frequency is Drude's, unscreened. All electrons are taken to have one mean free path λ, which isn't calculated. Correlations that make electrons heavier are left out."], "values": {"plasma_frequency_eV": 5.93, "rms_fermi_velocity_1e5_m_per_s": 9.94, "resistivity_times_mean_free_path_1e-16_ohm_m2": 14.5, "lowest_plasma_frequency_eV": 5.71, "highest_plasma_frequency_eV": 6.1, "resistivity_times_mean_free_path_along_best_axis_1e-16_ohm_m2": 14.1, "resistivity_times_mean_free_path_along_worst_axis_1e-16_ohm_m2": 15.4}, "structure": {"cell": {"a": 3.609, "b": 10.253, "c": 8.777}, "sites": [["Mg", "4c", 0, 0.0561, 0.25], ["Pd", "4c", 0, 0.7661, 0.25], ["In", "8f", 0, 0.3632, 0.0426]], "relaxed_in": "r²SCAN", "starting_structure": "a guess, made by putting other elements into another crystal's structure, and relaxing or resizing it with learned potentials"}, "ground_state": {"method": "r²SCAN", "program": "dft", "energy_above_hull_meV_per_atom": 0, "magnetic_order": "none"}, "notes_on_the_results": {"notes": ["The plasma frequency is 6.10 eV along c, 5.96 along a and 5.71 along b, with a root mean square of 5.93. On their own k-mesh, these sums have 0.28 states per eV and atom at the Fermi level.", "The resistivity times λ is 14.1 × 10⁻¹⁶ Ω m² along c, 14.1 along a and 15.4 along b, with a harmonic mean of 14.5."]}, "run_times": {"this_property": ["r²SCAN single point with band energies (8 atoms, 288 k-points, bands at 96 k-points): 18 s on 4 vCPUs (AMD EPYC).", "r²SCAN single point with band energies, 6 runs (8 atoms, 288 k-points): from 13 s (bands at 238 k-points) to 27 s (bands at 1,540 k-points) on 16 vCPUs, summing to 97 s.", "BoltzTraP2, band interpolation and Boltzmann transport, 4 runs (8 atoms, 4 bands): from 11 s (238 irreducible k-points) to 18 s (1,540 irreducible k-points) on 4 vCPUs (AMD EPYC), summing to 58 s.", "Together these used 31 vCPU-minutes."]}}